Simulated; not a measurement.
{"material": "R-3m RbTmO₂(10-14) on Ia-3 Gd₂O₃(110)", "family": "junctions of semiconductors and insulators", "design": {"substrate": "Gd2O3", "film": "RbTmO2", "fit": 1}, "method": "One abrupt interface between two stoichiometric slabs in vacuum, at 0 K, with the film strained to the substrate. Indices are on the axes of each space group's standard setting. Each crystal was relaxed beforehand in r²SCAN+rVV10 in VASP. The learned potential PET-MAD ranked its faces and endings, and with D3 chose the arrangement, and but for magnetic metals and some other magnets set the film's thinning and inner displacements and each slab's far face, which DFT holds as they are. r²SCAN+rVV10 in our DFT code (PAW, 480 eV, dipole correction) relaxed up to 6 Å on each side of the interface, and the same atoms of each slab alone, for up to three pairs of endings. The values are those of the pair with the highest work of separation less the cost of its two cuts, which is the potential's less what the bare slabs gain in DFT. Band edges are those of the unstrained bulk crystals in HSE06, plus any spin–orbit shift from r²SCAN in VASP, lined up by the atoms' potentials in each slab's middle, and followed to the interface along any field there.", "check_against_measurements": {"summary": "The valence offsets were compared with published measurements on 103 pairs, whatever face was measured, and the conduction offsets on 40, many of them derived from measured gaps. They were 0.91 and 0.93 eV off (root mean square). Half of the valence offsets were within 0.38 eV, but 19 missed by over 1 eV, and the worst by 3.9 eV. Sorted afterwards, those with a face that is said to be made neutral by a partly filled plane, or with a warning of a field, did no better than predicting no change, and those with a gap of over 6 eV were about 1.2 eV off. The work and the dipole are unchecked. About a fifth of the library was added after this comparison: most of its magnets, ordered alloys and semimetals, every crystal of over 24 atoms, and those with Pr, Nd or a noble gas.", "properties": {"valence offset": {"bar": "missed, with a mean error in a change of 0.92 eV, against a bar of 0.35 and 1.76 for predicting no change", "least_change_taken_as_resolved": "0.95 eV"}, "conduction offset": {"bar": "missed, with a mean error in a change of 0.70 eV, against a bar of 0.35 and 1.42 for predicting no change", "least_change_taken_as_resolved": "0.95 eV"}}}, "known_limit": "Where our DFT code holds a lanthanide's 4f shell in the core, it uses pslibrary's PAW files with an added f projector. That projector was set by agreement with VASP, so a repeat in VASP isn't wholly independent.", "warnings": ["The 4f electrons of Gd and Tm are held in the core, as for a trivalent atom, by pslibrary's PAW files with an added f projector that was set by agreement with VASP.", "Only those faces of Gd₂O₃ that have small cells were tried, so it may have one of lower energy.", "Nothing tests how far the two crystals would react in time, or whether this interface could be grown. Other faces, endings or oxygen contents can give very different values."], "substrate": {"formula": "Gd2O3", "space_group": "Ia-3", "lattice_lengths_A": [10.717, 10.717, 10.717], "face": "(110)", "cells_in_the_ending": 1, "outer_planes_before_relaxing": "Gd₃O₃, GdO₃ at 0.4 Å, GdO₃ at 1.9 Å, Gd₃O₂ at 2.2 Å", "on_the_relaxed_bare_face": "each element's outermost atom lies at a depth of 0.0 Å for O and 0.0 Å for Gd", "hse06_gap_eV": 5.39, "r2scan_rvv10_gap_without_spin_orbit_coupling_eV": 4.34, "spin_orbit_coupling_included": true, "bare_ionisation_energy_eV": 5.69, "bare_electron_affinity_eV": 0.3}, "film": {"formula": "RbTmO2", "space_group": "R-3m", "lattice_lengths_A": [3.403, 3.403, 19.381], "face": "(10-14)", "cells_in_the_ending": 1, "outer_planes_before_relaxing": "RbTmO, O at 0.5 Å, RbTmO at 2.7 Å", "on_the_relaxed_bare_face": "each element's outermost atom lies at a depth of 0.0 Å for Rb, 0.2 Å for O and 0.5 Å for Tm", "note": "The lattice lengths are the unstrained crystal's, and the bare levels the strained film's.", "hse06_gap_eV": 5.12, "r2scan_rvv10_gap_without_spin_orbit_coupling_eV": 4.12, "spin_orbit_coupling_included": true, "bare_ionisation_energy_eV": 4.95, "bare_electron_affinity_eV": -0.17}, "fit": "6 cells of RbTmO₂(10-14) on 2 of Gd₂O₃(110), with [1-210] along [001], in 162.4 Å² and 392 atoms; the film is strained by +5.0% and +0.2% in the plane and −0.9% along its normal", "values": {"valence_offset_eV": 0.0, "conduction_offset_eV": -0.27, "work_of_separation_J_per_m2": 1.37, "shortest_distance_across_A": 2.19, "interface_dipole_eV": -0.73, "alignment": "between types I and II, as the two valence edges are nearly level"}, "standard_errors": {"work_of_separation_J_per_m2": 0.01, "valence_offset_eV": 0.01, "conduction_offset_eV": 0.01, "interface_dipole_eV": 0.1, "shortest_distance_across_A": 0.02}, "definitions": {"valence_offset_eV": "The film's valence edge less the substrate's.", "conduction_offset_eV": "The film's conduction edge less the substrate's.", "work_of_separation_J_per_m2": "The energy to part the interface into two relaxed slabs, with the film still strained.", "shortest_distance_across_A": "The shortest distance between an atom of the substrate and one of the film.", "interface_dipole_eV": "How far joining raises the film's levels against the substrate's, from where a common vacuum level puts them.", "standard_errors": "Rough allowances for tied endings, a field in a slab, charge in r²SCAN's bands or a semimetal's gap on the k-mesh. They aren't statistical, and leave out the method's own error."}, "search": ["the learned potential PET-MAD, with D3's dispersion, relaxed 64 placings of 2 pairs of endings, and has a work of separation of 1.36 J/m² for this one", "Gd₂O₃ ends, before relaxing and in one cell of its face, in Gd₃O₃, GdO₃ at 0.4 Å, GdO₃ at 1.9 Å, Gd₃O₂ at 2.2 Å", "RbTmO₂ ends, before relaxing and in one cell of its face, in RbTmO, O at 0.5 Å, RbTmO at 2.7 Å", "the potential has no spin, and was given Y in place of Gd and Y in place of Tm"], "other_endings": ["in the same DFT with Gd₂O₃ ending in GdO₃, Gd₃O₂ at 0.4 Å, O at 0.6 Å, Gd₃O₃ at 2.1 Å, which ranks 0.02 J/m² behind: valence offset +0.01 eV, conduction offset −0.26 eV, dipole −0.93 eV and work of separation 1.35 J/m², with a bare ionisation energy of 5.90 eV for Gd₂O₃ and Tm–O nearest across (its joined cell's furthest atom, of Rb, moved 0.54 Å)", "another pair of endings ties with the first, in this ranking or in the potential's alone, so its values could have come first"], "bonding": "shortest distance across 2.19 Å (Tm–O, the film's atom first); contacts within 1.17 times their covalent radii and 0.7 Å of both atoms' shortest: Tm–O 3.1 per nm² at 2.19–2.34 Å, O–Gd 4.9 per nm² at 2.28–2.80 Å, Rb–O 4.3 per nm² at 2.54–2.88 Å, Rb–Gd 0.6 per nm² at 3.41 Å", "structure": {"cell_A": [[6.187, 8.75, 0.0], [-12.375, 8.75, 0.0], [0.0, 0.0, 51.2]], "symbols": "O Gd O O Gd Gd O O Gd O Gd O O O Gd Gd O O O Gd O Gd O O Gd Gd O O Gd O Gd O O O Gd Gd O O O Gd O Gd O O Gd Gd O O Gd O Gd O O O Gd Gd O O O Gd O Gd O O Gd Gd O O Gd O Gd O O O Gd Gd O O O Gd O Gd O O Gd Gd O O Gd O Gd O O O Gd Gd O O O Gd O Gd O O Gd Gd O O Gd O Gd O O O Gd Gd O O O Gd O Gd O O Gd Gd O O Gd O Gd O O O Gd Gd O O O Gd O Gd O O Gd Gd O O Gd O Gd O O O Gd Gd O O O Gd O Gd O O Gd Gd O O Gd O Gd O O O Gd Gd O O O Gd O Gd O O Gd Gd O O Gd O Gd O O O Gd Gd O O O Gd O Rb Tm O O Rb Tm O O Rb Tm O O Rb Tm O O Rb Tm O O Rb Tm O O Rb Tm O O Rb Tm O O Rb Tm O O Rb Tm O O Rb Tm O O Rb Tm O O Rb Tm O O Rb Tm O O Rb Tm O O Rb Tm O O Rb Tm O O Rb Tm O O Rb Tm O O Rb Tm O O Rb Tm O O Rb Tm O O Rb Tm O O Rb Tm O O Rb Tm O O Rb Tm O O Rb Tm O O Rb Tm O O Rb Tm O O Rb Tm O O Rb Tm O O Rb Tm O O Rb Tm O O Rb Tm O O Rb Tm O O Rb Tm O O Rb Tm O O Rb Tm O O Rb Tm O O Rb Tm O O Rb Tm O O Rb Tm O O Rb Tm O O Rb Tm O O Rb Tm O O Rb Tm O O Rb Tm O O Rb Tm O", "substrate_atoms": 200, "positions_from_the_learned_potential_A": [[0.88, 4.3, 6.87], [-8.03, 8.96, 7.07], [-8.52, 11.08, 6.93], [-5.66, 14.73, 7.1], [1.56, 2.26, 7.24], [4.66, 6.6, 7.26], [2.48, 7.08, 7.15], [-3.74, 10.77, 7.44], [-1.24, 4.23, 7.4], [-10.09, 8.77, 7.47], [1.75, 5.41, 8.56], [5.31, 7.93, 8.77], [-7.05, 9.6, 8.85], [-8.29, 14.04, 8.84], [-7.91, 11.79, 8.94], [-1.75, 7.35, 8.85], [-5.69, 12.17, 9.07], [2.13, 3.16, 9.14], [-0.47, 5.47, 9.09], [-4.81, 10.03, 9.17], [-0.74, 8.64, 10.49], [4.43, 6.73, 10.61], [2.1, 6.54, 10.57], [-0.47, 2.34, 10.74], [-1.54, 4.38, 10.82], [-7.74, 8.75, 10.84], [-5.71, 15.17, 10.88], [-8.28, 10.97, 11.06], [-10.62, 10.79, 11.05], [-5.44, 8.83, 11.14], [-1.35, 7.52, 12.42], [-5.7, 12.02, 12.5], [-8.27, 14.39, 12.51], [-0.49, 5.32, 12.59], [1.74, 5.74, 12.66], [-4.45, 10.12, 12.66], [2.08, 3.5, 12.73], [0.86, 7.94, 12.82], [-11.52, 9.57, 12.83], [-7.93, 12.17, 12.9], [3.95, 8.74, 14.24], [-4.83, 13.26, 14.32], [-2.35, 6.8, 14.33], [-8.54, 10.62, 14.46], [-7.73, 15.31, 14.56], [1.55, 2.19, 14.56], [-0.74, 2.5, 14.65], [2.35, 6.32, 14.78], [1.74, 8.61, 14.79], [-7.04, 13.13, 14.88], [-4.45, 9.71, 16.21], [2.24, 3.55, 16.28], [-0.86, 5.19, 16.3], [-11.36, 9.63, 16.38], [-1.74, 7.38, 16.45], [-7.93, 11.76, 16.45], [0.49, 7.81, 16.52], [5.18, 7.49, 16.6], [-6.68, 9.86, 16.62], [1.35, 5.61, 16.69], [-6.93, 13.05, 18.03], [1.35, 2.32, 18.11], [-4.1, 10.89, 18.12], [2.6, 6.7, 18.25], [-7.73, 8.75, 18.35], [-1.55, 4.38, 18.35], [-8.79, 10.8, 18.44], [-2.08, 6.61, 18.57], [-7.54, 15.18, 18.58], [0.74, 4.45, 18.66], [-7.54, 11.89, 19.95], [0.46, 7.62, 20.0], [-11.35, 10.05, 20.08], [-6.69, 9.68, 20.14], [-4.48, 10.06, 20.15], [1.75, 5.73, 20.18], [5.2, 7.94, 20.21], [-5.33, 12.28, 20.32], [-8.41, 13.95, 20.34], [-1.8, 7.73, 20.42], [0.94, 4.35, 21.79], [-7.91, 8.89, 21.92], [-8.55, 11.17, 21.81], [-5.49, 14.99, 21.87], [-10.79, 10.96, 22.16], [4.61, 6.65, 22.01], [2.37, 6.91, 22.08], [-3.79, 10.69, 22.17], [-1.35, 4.26, 22.41], [-10.14, 8.76, 22.48], [1.82, 5.37, 23.64], [5.34, 8.04, 23.57], [-6.91, 9.73, 23.72], [-8.22, 14.15, 23.77], [-7.75, 11.95, 23.8], [-1.69, 7.5, 23.8], [-5.58, 12.18, 23.77], [2.27, 3.24, 24.09], [-0.31, 5.82, 23.89], [-4.79, 10.08, 23.97], [-2.22, 13.05, 6.87], [1.25, 8.96, 7.07], [0.76, 11.08, 6.93], [-2.57, 5.98, 7.1], [-1.53, 11.01, 7.24], [-4.62, 6.6, 7.26], [-6.8, 7.08, 7.15], [-0.64, 2.02, 7.44], [-4.33, 12.98, 7.4], [-0.81, 8.77, 7.47], [-7.53, 5.41, 8.56], [-3.97, 7.93, 8.77], [2.23, 9.6, 8.85], [-5.19, 5.29, 8.84], [1.38, 11.79, 8.94], [-4.84, 16.1, 8.85], [-2.6, 3.42, 9.07], [-0.96, 11.91, 9.14], [-3.56, 14.22, 9.09], [-1.72, 1.28, 9.17], [-10.02, 8.64, 10.49], [-4.85, 6.73, 10.61], [-7.18, 6.54, 10.57], [-3.56, 11.09, 10.74], [-4.63, 13.13, 10.82], [1.54, 8.75, 10.84], [-2.62, 6.42, 10.88], [1.0, 10.97, 11.06], [-1.34, 10.79, 11.05], [3.84, 8.83, 11.14], [-10.63, 7.52, 12.42], [-2.6, 3.27, 12.5], [-5.18, 5.64, 12.51], [-3.58, 14.07, 12.59], [-7.54, 5.74, 12.66], [-1.35, 1.37, 12.66], [-1.01, 12.25, 12.73], [-8.43, 7.94, 12.82], [-2.24, 9.57, 12.83], [-4.83, 3.42, 12.9], [-5.33, 8.74, 14.24], [-1.74, 4.51, 14.32], [-5.45, 15.55, 14.33], [0.74, 10.62, 14.46], [-4.64, 6.56, 14.56], [-1.55, 10.94, 14.56], [-3.83, 11.25, 14.65], [-6.93, 6.32, 14.78], [-7.54, 8.61, 14.79], [-3.95, 4.38, 14.88], [-1.35, 0.96, 16.21], [-0.86, 12.3, 16.28], [-3.95, 13.94, 16.3], [-2.08, 9.63, 16.38], [-4.83, 16.13, 16.45], [1.35, 11.76, 16.45], [-8.79, 7.81, 16.52], [-4.1, 7.49, 16.6], [2.6, 9.86, 16.62], [-7.93, 5.61, 16.69], [-3.83, 4.3, 18.03], [-1.74, 11.07, 18.11], [-1.01, 2.14, 18.12], [-6.68, 6.7, 18.25], [1.55, 8.75, 18.35], [-4.64, 13.13, 18.35], [0.49, 10.8, 18.44], [-5.18, 15.36, 18.57], [-4.45, 6.43, 18.58], [-2.35, 13.2, 18.66], [-4.41, 3.16, 19.96], [-8.8, 7.67, 20.06], [-2.13, 9.9, 19.95], [2.64, 9.71, 20.11], [-1.32, 1.42, 20.23], [-7.5, 5.78, 20.2], [-4.14, 7.83, 20.34], [-2.19, 3.59, 20.39], [-5.31, 5.2, 20.42], [-11.01, 7.85, 20.39], [-2.17, 13.06, 21.67], [1.33, 8.86, 21.75], [0.68, 11.12, 21.74], [-2.45, 6.24, 22.04], [-1.55, 10.88, 21.9], [-4.7, 6.51, 22.27], [-6.96, 6.83, 22.22], [-0.68, 1.99, 22.36], [-4.41, 13.03, 22.19], [-0.87, 8.76, 22.31], [-1.45, 13.82, 23.6], [-3.91, 7.98, 23.93], [2.18, 9.5, 23.68], [-5.43, 5.07, 23.96], [1.29, 11.62, 23.84], [-4.96, 16.03, 23.75], [-2.71, 3.26, 23.83], [-1.24, 11.58, 23.96], [-3.5, 14.42, 23.89], [4.26, 9.85, 24.01], [-7.49, 10.63, 44.06], [-8.41, 13.48, 44.33], [0.84, 6.93, 43.8], [3.15, 7.49, 43.69], [0.99, 6.83, 41.64], [-8.17, 11.12, 41.43], [1.2, 4.49, 41.43], [3.4, 5.12, 41.14], [1.21, 4.52, 39.11], [-5.84, 11.62, 38.85], [3.44, 5.06, 38.85], [-6.7, 14.34, 38.59], [3.5, 5.09, 36.61], [0.57, 4.9, 36.35], [-8.71, 11.46, 36.35], [-6.48, 12.0, 36.09], [-8.66, 11.5, 34.12], [2.86, 5.48, 33.86], [-6.42, 12.03, 33.86], [2.0, 8.2, 33.59], [-6.37, 12.07, 31.62], [-9.29, 11.88, 31.36], [-0.01, 5.31, 31.36], [2.22, 5.85, 31.1], [0.03, 5.23, 29.09], [-7.01, 12.45, 28.73], [2.26, 5.82, 28.74], [4.4, 6.47, 28.28], [2.28, 5.69, 26.19], [-0.62, 5.45, 26.41], [-9.97, 11.98, 26.32], [-7.75, 12.6, 26.06], [-1.3, 6.26, 44.06], [-2.22, 9.1, 44.33], [-5.35, 11.31, 43.8], [-3.04, 11.86, 43.69], [-5.2, 11.21, 41.64], [-1.98, 6.74, 41.43], [-4.99, 8.87, 41.43], [-2.78, 9.5, 41.14], [-4.98, 8.9, 39.11], [0.35, 7.25, 38.85], [-2.74, 9.43, 38.85], [-0.51, 9.97, 38.59], [-2.69, 9.47, 36.61], [-5.61, 9.28, 36.35], [-2.52, 7.09, 36.35], [-0.29, 7.62, 36.09], [-2.47, 7.12, 34.12], [-3.33, 9.85, 33.86], [-0.24, 7.66, 33.86], [-4.19, 12.57, 33.59], [-0.19, 7.7, 31.62], [-3.11, 7.51, 31.36], [-6.2, 9.69, 31.36], [-3.97, 10.23, 31.1], [-6.15, 9.66, 29.09], [-0.83, 8.08, 28.66], [-3.92, 10.31, 28.77], [-1.72, 10.89, 28.38], [-3.96, 10.26, 26.17], [-6.93, 9.92, 26.45], [-3.72, 7.86, 26.31], [-1.5, 8.54, 25.81], [-5.43, 13.55, 44.06], [-6.34, 16.4, 44.33], [2.9, 9.85, 43.8], [-0.98, 1.66, 43.69], [3.05, 9.75, 41.64], [-6.11, 14.03, 41.43], [3.26, 7.41, 41.43], [5.47, 8.04, 41.14], [3.27, 7.44, 39.11], [-3.77, 14.54, 38.85], [5.51, 7.97, 38.85], [-10.82, 8.51, 38.59], [5.56, 8.01, 36.61], [2.64, 7.82, 36.35], [-6.65, 14.38, 36.35], [-4.41, 14.92, 36.09], [-6.59, 14.42, 34.12], [4.92, 8.39, 33.86], [-4.36, 14.95, 33.86], [-2.13, 2.36, 33.59], [-4.31, 14.99, 31.62], [-7.23, 14.8, 31.36], [2.05, 8.23, 31.36], [4.28, 8.77, 31.1], [2.06, 8.14, 29.04], [-4.94, 15.28, 28.71], [4.23, 8.75, 28.73], [0.29, 0.51, 28.65], [4.34, 9.06, 26.31], [1.44, 8.45, 26.02], [-7.85, 14.88, 25.92], [-5.64, 15.77, 25.92], [0.76, 9.17, 44.06], [-0.16, 12.02, 44.33], [-3.28, 14.23, 43.8], [-7.17, 6.03, 43.69], [-3.14, 14.12, 41.64], [0.08, 9.66, 41.43], [-2.93, 11.78, 41.43], [-0.72, 12.41, 41.14], [-2.91, 11.81, 39.11], [2.41, 10.17, 38.85], [-0.68, 12.35, 38.85], [-4.63, 4.14, 38.59], [-0.63, 12.39, 36.61], [-3.55, 12.2, 36.35], [-0.46, 10.0, 36.35], [1.77, 10.54, 36.09], [-0.41, 10.04, 34.12], [-1.27, 12.77, 33.86], [1.83, 10.58, 33.86], [-8.32, 6.74, 33.59], [1.88, 10.61, 31.62], [-1.04, 10.42, 31.36], [-4.14, 12.61, 31.36], [-1.91, 13.14, 31.1], [-4.08, 12.57, 29.06], [1.21, 10.94, 28.75], [-1.82, 13.19, 28.74], [-5.78, 5.01, 28.61], [-1.62, 13.24, 26.41], [-4.58, 13.08, 26.08], [-1.51, 10.91, 26.06], [0.74, 11.44, 26.03], [-9.55, 7.71, 44.06], [-10.47, 10.56, 44.33], [-1.22, 4.02, 43.8], [1.08, 4.57, 43.69], [-1.08, 3.91, 41.64], [-10.23, 8.2, 41.43], [-0.86, 1.57, 41.43], [1.34, 2.2, 41.14], [-0.85, 1.61, 39.11], [-7.9, 8.71, 38.85], [1.38, 2.14, 38.85], [-8.76, 11.43, 38.59], [1.43, 2.18, 36.61], [-1.49, 1.99, 36.35], [-10.77, 8.55, 36.35], [-8.54, 9.08, 36.09], [-10.72, 8.58, 34.12], [0.8, 2.56, 33.86], [-8.49, 9.12, 33.86], [-0.07, 5.28, 33.59], [-8.44, 9.15, 31.62], [-11.36, 8.97, 31.36], [-2.08, 2.4, 31.36], [0.16, 2.94, 31.1], [-2.05, 2.32, 29.11], [-9.08, 9.48, 28.93], [0.18, 2.92, 28.87], [2.4, 3.56, 28.6], [0.22, 2.74, 26.65], [-2.62, 3.02, 26.52], [-11.93, 9.24, 26.52], [-9.81, 9.76, 26.35], [-3.36, 3.34, 44.06], [-4.28, 6.19, 44.33], [-7.41, 8.39, 43.8], [-5.1, 8.95, 43.69], [-7.26, 8.29, 41.64], [-4.05, 3.83, 41.43], [-7.05, 5.95, 41.43], [-4.85, 6.58, 41.14], [-7.04, 5.98, 39.11], [-1.71, 4.33, 38.85], [-4.8, 6.51, 38.85], [-2.57, 7.05, 38.59], [-4.75, 6.55, 36.61], [-7.68, 6.36, 36.35], [-4.58, 4.17, 36.35], [-2.35, 4.71, 36.09], [-4.53, 4.21, 34.12], [-5.39, 6.94, 33.86], [-2.3, 4.74, 33.86], [-6.25, 9.65, 33.59], [-2.25, 4.78, 31.62], [-5.17, 4.59, 31.36], [-8.26, 6.77, 31.36], [-6.03, 7.31, 31.1], [-8.21, 6.73, 29.06], [-2.89, 5.24, 28.97], [-5.97, 7.34, 28.84], [-3.72, 8.06, 28.57], [-5.89, 7.28, 26.62], [-8.63, 7.22, 26.09], [-5.52, 5.06, 26.33], [-3.42, 5.73, 26.42]], "relaxed_positions_A": [[0.88, 4.3, 6.87], [-8.03, 8.96, 7.07], [-8.52, 11.08, 6.93], [-5.66, 14.73, 7.1], [1.56, 2.26, 7.24], [4.66, 6.6, 7.26], [2.48, 7.08, 7.15], [-3.74, 10.77, 7.44], [-1.24, 4.23, 7.4], [-10.09, 8.77, 7.47], [1.75, 5.41, 8.56], [5.31, 7.93, 8.77], [-7.05, 9.6, 8.85], [-8.29, 14.04, 8.84], [-7.91, 11.79, 8.94], [-1.75, 7.35, 8.85], [-5.69, 12.17, 9.07], [2.13, 3.16, 9.14], [-0.47, 5.47, 9.09], [-4.81, 10.03, 9.17], [-0.74, 8.64, 10.49], [4.43, 6.73, 10.61], [2.1, 6.54, 10.57], [-0.47, 2.34, 10.74], [-1.54, 4.38, 10.82], [-7.74, 8.75, 10.84], [-5.71, 15.17, 10.88], [-8.28, 10.97, 11.06], [-10.62, 10.79, 11.05], [-5.44, 8.83, 11.14], [-1.35, 7.52, 12.42], [-5.7, 12.02, 12.5], [-8.27, 14.39, 12.51], [-0.49, 5.32, 12.59], [1.74, 5.74, 12.66], [-4.45, 10.12, 12.66], [2.08, 3.5, 12.73], [0.86, 7.94, 12.82], [-11.52, 9.57, 12.83], [-7.93, 12.17, 12.9], [3.95, 8.74, 14.24], [-4.83, 13.26, 14.32], [-2.35, 6.8, 14.33], [-8.54, 10.62, 14.46], [-7.73, 15.31, 14.56], [1.55, 2.19, 14.56], [-0.74, 2.5, 14.65], [2.35, 6.32, 14.78], [1.74, 8.61, 14.79], [-7.04, 13.13, 14.88], [-4.45, 9.71, 16.21], [2.24, 3.55, 16.28], [-0.86, 5.19, 16.3], [-11.36, 9.63, 16.38], [-1.74, 7.38, 16.45], [-7.93, 11.76, 16.45], [0.49, 7.81, 16.52], [5.18, 7.49, 16.6], [-6.68, 9.86, 16.62], [1.35, 5.61, 16.69], [-6.93, 13.05, 18.03], [1.35, 2.32, 18.11], [-4.1, 10.89, 18.12], [2.6, 6.7, 18.25], [-7.73, 8.75, 18.35], [-1.55, 4.38, 18.35], [-8.79, 10.8, 18.44], [-2.08, 6.61, 18.57], [-7.54, 15.18, 18.58], [0.74, 4.45, 18.66], [-7.55, 11.89, 19.99], [0.46, 7.62, 20.05], [-11.34, 10.07, 20.14], [-6.7, 9.67, 20.18], [-4.49, 10.06, 20.19], [1.74, 5.72, 20.23], [5.2, 7.94, 20.24], [-5.34, 12.29, 20.36], [-8.42, 13.95, 20.39], [-1.81, 7.72, 20.47], [0.94, 4.38, 21.88], [-7.9, 8.89, 21.98], [-8.53, 11.19, 21.89], [-5.47, 15.01, 21.97], [-10.8, 10.97, 22.24], [4.62, 6.66, 22.07], [2.37, 6.9, 22.16], [-3.81, 10.68, 22.24], [-1.35, 4.28, 22.49], [-10.12, 8.77, 22.54], [1.83, 5.4, 23.76], [5.37, 8.12, 23.58], [-6.89, 9.72, 23.83], [-8.18, 14.2, 23.94], [-7.76, 11.94, 23.91], [-1.68, 7.53, 23.92], [-5.56, 12.19, 23.91], [2.26, 3.25, 24.2], [-0.32, 5.82, 24.0], [-4.76, 10.08, 24.1], [-2.22, 13.05, 6.87], [1.25, 8.96, 7.07], [0.76, 11.08, 6.93], [-2.57, 5.98, 7.1], [-1.53, 11.01, 7.24], [-4.62, 6.6, 7.26], [-6.8, 7.08, 7.15], [-0.64, 2.02, 7.44], [-4.33, 12.98, 7.4], [-0.81, 8.77, 7.47], [-7.53, 5.41, 8.56], [-3.97, 7.93, 8.77], [2.23, 9.6, 8.85], [-5.19, 5.29, 8.84], [1.38, 11.79, 8.94], [-4.84, 16.1, 8.85], [-2.6, 3.42, 9.07], [-0.96, 11.91, 9.14], [-3.56, 14.22, 9.09], [-1.72, 1.28, 9.17], [-10.02, 8.64, 10.49], [-4.85, 6.73, 10.61], [-7.18, 6.54, 10.57], [-3.56, 11.09, 10.74], [-4.63, 13.13, 10.82], [1.54, 8.75, 10.84], [-2.62, 6.42, 10.88], [1.0, 10.97, 11.06], [-1.34, 10.79, 11.05], [3.84, 8.83, 11.14], [-10.63, 7.52, 12.42], [-2.6, 3.27, 12.5], [-5.18, 5.64, 12.51], [-3.58, 14.07, 12.59], [-7.54, 5.74, 12.66], [-1.35, 1.37, 12.66], [-1.01, 12.25, 12.73], [-8.43, 7.94, 12.82], [-2.24, 9.57, 12.83], [-4.83, 3.42, 12.9], [-5.33, 8.74, 14.24], [-1.74, 4.51, 14.32], [-5.45, 15.55, 14.33], [0.74, 10.62, 14.46], [-4.64, 6.56, 14.56], [-1.55, 10.94, 14.56], [-3.83, 11.25, 14.65], [-6.93, 6.32, 14.78], [-7.54, 8.61, 14.79], [-3.95, 4.38, 14.88], [-1.35, 0.96, 16.21], [-0.86, 12.3, 16.28], [-3.95, 13.94, 16.3], [-2.08, 9.63, 16.38], [-4.83, 16.13, 16.45], [1.35, 11.76, 16.45], [-8.79, 7.81, 16.52], [-4.1, 7.49, 16.6], [2.6, 9.86, 16.62], [-7.93, 5.61, 16.69], [-3.83, 4.3, 18.03], [-1.74, 11.07, 18.11], [-1.01, 2.14, 18.12], [-6.68, 6.7, 18.25], [1.55, 8.75, 18.35], [-4.64, 13.13, 18.35], [0.49, 10.8, 18.44], [-5.18, 15.36, 18.57], [-4.45, 6.43, 18.58], [-2.35, 13.2, 18.66], [-4.41, 3.17, 20.0], [-8.78, 7.66, 20.1], [-2.13, 9.89, 19.99], [2.64, 9.72, 20.15], [-1.31, 1.43, 20.28], [-7.5, 5.78, 20.25], [-4.16, 7.82, 20.39], [-2.19, 3.63, 20.43], [-5.31, 5.2, 20.47], [-11.01, 7.85, 20.44], [-2.18, 13.07, 21.76], [1.35, 8.86, 21.81], [0.69, 11.14, 21.83], [-2.45, 6.26, 22.13], [-1.56, 10.89, 21.95], [-4.71, 6.51, 22.37], [-6.98, 6.82, 22.32], [-0.71, 2.02, 22.42], [-4.42, 13.03, 22.27], [-0.86, 8.76, 22.38], [-1.47, 13.8, 23.74], [-3.92, 7.96, 24.08], [2.19, 9.48, 23.8], [-5.43, 5.07, 24.11], [1.27, 11.61, 23.96], [-4.96, 16.07, 23.88], [-2.72, 3.29, 23.93], [-1.3, 11.53, 24.09], [-3.53, 14.41, 24.03], [4.27, 9.88, 24.16], [-7.45, 10.59, 44.01], [-8.36, 13.44, 44.28], [0.88, 6.89, 43.75], [3.19, 7.45, 43.64], [1.03, 6.79, 41.6], [-8.13, 11.07, 41.38], [1.24, 4.45, 41.38], [3.45, 5.08, 41.09], [1.25, 4.48, 39.06], [-5.79, 11.58, 38.8], [3.49, 5.01, 38.8], [-6.65, 14.3, 38.54], [3.54, 5.05, 36.56], [0.62, 4.86, 36.3], [-8.67, 11.42, 36.3], [-6.43, 11.96, 36.04], [-8.61, 11.46, 34.07], [2.9, 5.43, 33.81], [-6.38, 11.99, 33.81], [2.04, 8.15, 33.54], [-6.33, 12.03, 31.57], [-9.25, 11.84, 31.31], [0.03, 5.27, 31.31], [2.26, 5.81, 31.05], [0.07, 5.18, 29.11], [-6.97, 12.41, 28.8], [2.28, 5.78, 28.77], [4.39, 6.43, 28.35], [2.28, 5.66, 26.32], [-0.64, 5.45, 26.49], [-10.02, 11.94, 26.39], [-7.81, 12.58, 26.19], [-1.26, 6.21, 44.01], [-2.18, 9.06, 44.28], [-5.3, 11.27, 43.75], [-3.0, 11.82, 43.64], [-5.16, 11.16, 41.6], [-1.94, 6.7, 41.38], [-4.95, 8.82, 41.38], [-2.74, 9.45, 41.09], [-4.93, 8.85, 39.06], [0.39, 7.21, 38.8], [-2.7, 9.39, 38.8], [-0.47, 9.93, 38.54], [-2.65, 9.43, 36.56], [-5.57, 9.24, 36.3], [-2.48, 7.04, 36.3], [-0.24, 7.58, 36.04], [-2.43, 7.08, 34.07], [-3.29, 9.81, 33.81], [-0.19, 7.62, 33.81], [-4.15, 12.53, 33.54], [-0.14, 7.65, 31.57], [-3.06, 7.46, 31.31], [-6.16, 9.65, 31.31], [-3.93, 10.18, 31.05], [-6.11, 9.61, 29.11], [-0.81, 8.07, 28.71], [-3.89, 10.28, 28.78], [-1.71, 10.9, 28.43], [-3.95, 10.23, 26.35], [-6.93, 9.9, 26.53], [-3.73, 7.85, 26.4], [-1.53, 8.59, 25.95], [-5.38, 13.51, 44.01], [-6.3, 16.35, 44.28], [2.95, 9.81, 43.75], [-0.94, 1.61, 43.64], [3.09, 9.71, 41.6], [-6.06, 13.99, 41.38], [3.3, 7.37, 41.38], [5.51, 8.0, 41.09], [3.32, 7.4, 39.06], [-3.73, 14.5, 38.8], [5.55, 7.93, 38.8], [-10.78, 8.47, 38.54], [5.6, 7.97, 36.56], [2.68, 7.78, 36.3], [-6.6, 14.34, 36.3], [-4.37, 14.87, 36.04], [-6.55, 14.37, 34.07], [4.96, 8.35, 33.81], [-4.32, 14.91, 33.81], [-2.09, 2.32, 33.54], [-4.27, 14.95, 31.57], [-7.19, 14.76, 31.31], [2.09, 8.19, 31.31], [4.32, 8.73, 31.05], [2.11, 8.09, 29.06], [-4.92, 15.26, 28.75], [4.25, 8.71, 28.77], [0.29, 0.51, 28.68], [4.35, 9.08, 26.45], [1.45, 8.43, 26.14], [-7.87, 14.77, 26.08], [-5.73, 15.79, 26.06], [0.8, 9.13, 44.01], [-0.11, 11.98, 44.28], [-3.24, 14.18, 43.75], [-7.12, 5.99, 43.64], [-3.1, 14.08, 41.6], [0.12, 9.62, 41.38], [-2.88, 11.74, 41.38], [-0.68, 12.37, 41.09], [-2.87, 11.77, 39.06], [2.46, 10.12, 38.8], [-0.64, 12.31, 38.8], [-4.59, 4.09, 38.54], [-0.59, 12.34, 36.56], [-3.51, 12.15, 36.3], [-0.42, 9.96, 36.3], [1.82, 10.5, 36.04], [-0.36, 10.0, 34.07], [-1.22, 12.73, 33.81], [1.87, 10.53, 33.81], [-8.27, 6.7, 33.54], [1.92, 10.57, 31.57], [-1.0, 10.38, 31.31], [-4.1, 12.56, 31.31], [-1.86, 13.1, 31.05], [-4.03, 12.53, 29.08], [1.23, 10.91, 28.81], [-1.79, 13.16, 28.77], [-5.78, 5.03, 28.62], [-1.6, 13.23, 26.48], [-4.56, 13.09, 26.2], [-1.48, 10.92, 26.18], [0.71, 11.46, 26.16], [-9.51, 7.67, 44.01], [-10.43, 10.52, 44.28], [-1.18, 3.97, 43.75], [1.13, 4.53, 43.64], [-1.03, 3.87, 41.6], [-10.19, 8.16, 41.38], [-0.82, 1.53, 41.38], [1.38, 2.16, 41.09], [-0.81, 1.56, 39.06], [-7.86, 8.66, 38.8], [1.42, 2.1, 38.8], [-8.72, 11.38, 38.54], [1.48, 2.13, 36.56], [-1.45, 1.95, 36.3], [-10.73, 8.5, 36.3], [-8.49, 9.04, 36.04], [-10.68, 8.54, 34.07], [0.84, 2.52, 33.81], [-8.44, 9.07, 33.81], [-0.02, 5.24, 33.54], [-8.39, 9.11, 31.57], [-11.31, 8.92, 31.31], [-2.03, 2.36, 31.31], [0.2, 2.89, 31.05], [-2.0, 2.27, 29.14], [-9.08, 9.45, 28.94], [0.19, 2.9, 28.89], [2.37, 3.53, 28.6], [0.2, 2.71, 26.69], [-2.63, 3.03, 26.62], [-11.97, 9.23, 26.61], [-9.88, 9.76, 26.36], [-3.32, 3.3, 44.01], [-4.24, 6.15, 44.28], [-7.37, 8.35, 43.75], [-5.06, 8.9, 43.64], [-7.22, 8.25, 41.6], [-4.0, 3.78, 41.38], [-7.01, 5.91, 41.38], [-4.8, 6.54, 41.09], [-7.0, 5.94, 39.06], [-1.67, 4.29, 38.8], [-4.76, 6.47, 38.8], [-2.53, 7.01, 38.54], [-4.71, 6.51, 36.56], [-7.63, 6.32, 36.3], [-4.54, 4.13, 36.3], [-2.31, 4.67, 36.04], [-4.49, 4.17, 34.07], [-5.35, 6.89, 33.81], [-2.26, 4.7, 33.81], [-6.21, 9.61, 33.54], [-2.21, 4.74, 31.57], [-5.13, 4.55, 31.31], [-8.22, 6.73, 31.31], [-5.99, 7.27, 31.05], [-8.16, 6.7, 29.08], [-2.88, 5.21, 28.98], [-5.95, 7.32, 28.86], [-3.73, 8.05, 28.59], [-5.87, 7.27, 26.67], [-8.62, 7.21, 26.2], [-5.53, 5.1, 26.41], [-3.45, 5.75, 26.46]], "largest_force_eV_per_A": 0.055}, "notes_on_the_results": {"warnings": ["In the slab of RbTmO₂, the elements' potentials have shifted from the bulk's by amounts that differ by 0.79 eV, and their mean places its edges."]}, "run_times": ["structure search with the learned potential PET-MAD and D3 (392 atoms): 1,265 s on 16 vCPUs (AMD EPYC).", "r²SCAN+rVV10 potentials and edges of a bulk crystal in our DFT code (40 atoms): 15 s on 16 vCPUs (AMD EPYC).", "HSE06 band edges of a bulk crystal in our DFT code (40 atoms): 206 s on 60 vCPUs (AMD EPYC).", "r²SCAN+rVV10 potentials and edges of a bulk crystal in our DFT code (4 atoms): 5 s on 16 vCPUs (AMD EPYC).", "HSE06 band edges of a bulk crystal in our DFT code (4 atoms): 40 s on 16 vCPUs (AMD EPYC).", "r²SCAN+rVV10 relaxation of a slab in our DFT code, 3 runs (392 atoms): 2,787 to 5,463 s each on 60 vCPUs (Intel Xeon).", "r²SCAN+rVV10 single point of a slab in our DFT code, 2 runs (392 atoms): 1,267 to 3,694 s each on 60 vCPUs (Intel Xeon).", "r²SCAN+rVV10 relaxation of a slab in our DFT code, 2 runs (200 atoms): 2,456 to 3,365 s each on 16 vCPUs (Intel Xeon).", "r²SCAN+rVV10 single point of a slab in our DFT code, 2 runs (200 atoms): 449 to 724 s each on 16 vCPUs (Intel Xeon).", "r²SCAN+rVV10 relaxation of a slab in our DFT code (192 atoms): 478 s on 16 vCPUs (Intel Xeon).", "r²SCAN+rVV10 single point of a slab in our DFT code (192 atoms): 249 s on 16 vCPUs (Intel Xeon)."]}